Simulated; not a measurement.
{"material": "Pnnm CaCl₂(100) on R3m Sb₂TeSe₂(0001)", "family": "junctions of semiconductors and insulators", "design": {"substrate": "Sb2TeSe2", "film": "CaCl2", "fit": 1}, "method": "One abrupt interface between two stoichiometric slabs in vacuum, at 0 K, with the film strained to the substrate. Indices are on the axes of each space group's standard setting. Each crystal was relaxed beforehand in r²SCAN+rVV10 in VASP. The learned potential PET-MAD ranked its faces and endings, and with D3 chose the arrangement, and but for magnetic metals and some other magnets set the film's thinning and inner displacements and each slab's far face, which DFT holds as they are. r²SCAN+rVV10 in our DFT code (PAW, 480 eV, dipole correction) relaxed up to 6 Å on each side of the interface, and the same atoms of each slab alone, for up to three pairs of endings. The values are those of the pair with the highest work of separation less the cost of its two cuts, which is the potential's less what the bare slabs gain in DFT. Band edges are those of the unstrained bulk crystals in HSE06, plus any spin–orbit shift, lined up by the atoms' potentials in each slab's middle, and followed to the interface along any field there. The spin–orbit shifts of Sb₂TeSe₂ are HSE06's own, on that build. They're how far the whole zone's edges move, against the mean potential, when the coupling is turned on. A bare slab's levels follow its field only until a band edge reaches the Fermi level, but the dipole follows it all the way, as the joined cell's levels do.", "check_against_measurements": {"summary": "The valence offsets were compared with published measurements on 103 pairs, whatever face was measured, and the conduction offsets on 40, many of them derived from measured gaps. They were 0.91 and 0.93 eV off (root mean square). Half of the valence offsets were within 0.38 eV, but 19 missed by over 1 eV, and the worst by 3.9 eV. Sorted afterwards, those with a face that is said to be made neutral by a partly filled plane, or with a warning of a field, did no better than predicting no change, and those with a gap of over 6 eV were about 1.2 eV off. The work and the dipole are unchecked. About a fifth of the library was added after this comparison: most of its magnets, ordered alloys and semimetals, every crystal of over 24 atoms, and those with Pr, Nd or a noble gas.", "properties": {"valence offset": {"bar": "missed, with a mean error in a change of 0.92 eV, against a bar of 0.35 and 1.76 for predicting no change", "least_change_taken_as_resolved": "0.95 eV"}, "conduction offset": {"bar": "missed, with a mean error in a change of 0.70 eV, against a bar of 0.35 and 1.42 for predicting no change", "least_change_taken_as_resolved": "0.95 eV"}}}, "known_limit": "Our DFT code often warns that a k-mesh, which is shifted off Γ, lacks the crystal's symmetry. For 107 bulk crystals with that warning, the HSE06 gaps were within 0.1 eV of VASP's. Its effect on the slabs is untested.", "warnings": ["Nothing tests how far the two crystals would react in time, or whether this interface could be grown. Other faces, endings or oxygen contents can give very different values."], "caution": "Some of these results are doubtful; see the notes after them.", "substrate": {"formula": "Sb2TeSe2", "space_group": "R3m", "lattice_lengths_A": [4.113, 4.113, 29.757], "face": "(0001)", "cells_in_the_ending": 1, "outer_planes_before_relaxing": "Te, Sb at 1.8 Å", "on_the_relaxed_bare_face": "each element's outermost atom lies at a depth of 0.0 Å for Te, 1.8 Å for Sb and 3.6 Å for Se", "hse06_gap_eV": 0.33, "r2scan_rvv10_gap_without_spin_orbit_coupling_eV": 0.57, "spin_orbit_coupling_included": true, "bare_ionisation_energy_eV": null, "bare_electron_affinity_eV": null}, "film": {"formula": "CaCl2", "space_group": "Pnnm", "lattice_lengths_A": [6.204, 6.471, 4.142], "face": "(100)", "cells_in_the_ending": 1, "outer_planes_before_relaxing": "Cl, Ca at 1.4 Å, Cl₂ at 3.0 Å (the cut goes through a plane of Cl₂, and leaves it partly filled, with Cl)", "on_the_relaxed_bare_face": "each element's outermost atom lies at a depth of 0.0 Å for Cl and 1.5 Å for Ca", "note": "The lattice lengths are the unstrained crystal's, and the bare levels the strained film's.", "hse06_gap_eV": 7.05, "r2scan_rvv10_gap_without_spin_orbit_coupling_eV": 6.0, "spin_orbit_coupling_included": false, "bare_ionisation_energy_eV": 9.24, "bare_electron_affinity_eV": 2.2}, "fit": "6 cells of CaCl₂(100) on 11 of Sb₂TeSe₂(0001), with [01-2] along [41-50], in 161.2 Å² and 273 atoms; the film is strained by +4.3% and −3.9% in the plane and +0.4% along its normal", "values": {"valence_offset_eV": -3.96, "conduction_offset_eV": 2.75, "work_of_separation_J_per_m2": 0.13, "shortest_distance_across_A": 3.55, "interface_dipole_eV": 0.32, "alignment": "straddling (type I), with the lower conduction edge in Sb₂TeSe₂ and the higher valence edge in Sb₂TeSe₂"}, "standard_errors": {"valence_offset_eV": 0.12, "conduction_offset_eV": 0.12, "interface_dipole_eV": 0.12}, "definitions": {"valence_offset_eV": "The film's valence edge less the substrate's.", "conduction_offset_eV": "The film's conduction edge less the substrate's.", "work_of_separation_J_per_m2": "The energy to part the interface into two relaxed slabs, with the film still strained.", "shortest_distance_across_A": "The shortest distance between an atom of the substrate and one of the film.", "interface_dipole_eV": "How far joining raises the film's levels against the substrate's, from where a common vacuum level puts them.", "standard_errors": "Rough allowances for tied endings, a field in a slab, charge in r²SCAN's bands or a semimetal's gap on the k-mesh. They aren't statistical, and leave out the method's own error."}, "search": ["the learned potential PET-MAD, with D3's dispersion, relaxed 32 placings, and has a work of separation of 0.12 J/m² for this one", "Sb₂TeSe₂ ends, before relaxing and in one cell of its face, in Te, Sb at 1.8 Å", "CaCl₂ ends, before relaxing and in one cell of its face, in Cl, Ca at 1.4 Å, Cl₂ at 3.0 Å (the cut goes through a plane of Cl₂, and leaves it partly filled, with Cl)"], "other_endings": [], "bonding": "shortest distance across 3.55 Å (Cl–Te, the film's atom first); contacts within 1.17 times their covalent radii and 0.7 Å of both atoms' shortest: none", "structure": {"cell_A": [[-2.057, 10.687, 0.0], [-14.397, -3.562, 0.0], [0.0, 0.0, 64.0]], "symbols": "Se Sb Se Sb Te Se Sb Se Sb Te Se Sb Se Sb Te Se Sb Se Sb Te Se Sb Se Sb Te Se Sb Se Sb Te Se Sb Se Sb Te Se Sb Se Sb Te Se Sb Se Sb Te Se Sb Se Sb Te Se Sb Se Sb Te Se Sb Se Sb Te Se Sb Se Sb Te Se Sb Se Sb Te Se Sb Se Sb Te Se Sb Se Sb Te Se Sb Se Sb Te Se Sb Se Sb Te Se Sb Se Sb Te Se Sb Se Sb Te Se Sb Se Sb Te Se Sb Se Sb Te Se Sb Se Sb Te Se Sb Se Sb Te Se Sb Se Sb Te Se Sb Se Sb Te Se Sb Se Sb Te Se Sb Se Sb Te Se Sb Se Sb Te Se Sb Se Sb Te Se Sb Se Sb Te Se Sb Se Sb Te Se Sb Se Sb Te Cl Ca Cl Cl Ca Cl Cl Ca Cl Cl Ca Cl Cl Ca Cl Cl Ca Cl Cl Ca Cl Cl Ca Cl Cl Ca Cl Cl Ca Cl Cl Ca Cl Cl Ca Cl Cl Ca Cl Cl Ca Cl Cl Ca Cl Cl Ca Cl Cl Ca Cl Cl Ca Cl Cl Ca Cl Cl Ca Cl Cl Ca Cl Cl Ca Cl Cl Ca Cl Cl Ca Cl Cl Ca Cl Cl Ca Cl Cl Ca Cl Cl Ca Cl Cl Ca Cl Cl Ca Cl Cl Ca Cl Cl Ca Cl Cl Ca Cl Cl Ca Cl Cl Ca Cl Cl Ca Cl", "substrate_atoms": 165, "positions_from_the_learned_potential_A": [[-12.34, 2.37, 7.73], [-10.28, 3.56, 9.23], [-10.28, 1.19, 11.06], [-12.34, 2.37, 12.9], [-12.34, 0.0, 14.67], [-10.28, 1.19, 17.66], [-12.34, 2.37, 19.17], [-12.34, 0.0, 20.98], [-10.28, 1.19, 22.82], [-12.34, 2.37, 24.59], [-12.34, 0.0, 27.58], [-10.28, 1.19, 29.09], [-12.33, 2.39, 30.88], [-8.23, -0.01, 32.78], [-10.31, 1.18, 34.52], [-14.39, 5.94, 7.73], [-12.34, 7.12, 9.23], [-12.33, 4.75, 11.06], [-14.4, 5.94, 12.9], [-14.4, 3.56, 14.67], [-12.34, 4.75, 17.66], [-14.4, 5.94, 19.17], [-14.4, 3.56, 20.98], [-12.34, 4.75, 22.82], [-14.4, 5.94, 24.59], [-14.4, 3.56, 27.58], [-12.34, 4.75, 29.09], [-14.39, 5.96, 30.88], [-10.29, 3.56, 32.77], [-12.38, 4.75, 34.49], [-8.22, 2.37, 7.73], [-6.17, 3.56, 9.23], [-6.16, 1.19, 11.06], [-8.23, 2.37, 12.9], [-8.23, 0.0, 14.67], [-6.17, 1.19, 17.66], [-8.23, 2.37, 19.17], [-8.23, 0.0, 20.98], [-6.17, 1.19, 22.82], [-8.23, 2.37, 24.59], [-8.23, 0.0, 27.58], [-6.17, 1.19, 29.09], [-8.23, 2.37, 30.9], [-4.13, -0.0, 32.77], [-6.17, 1.18, 34.52], [-10.28, 5.94, 7.73], [-8.22, 7.12, 9.23], [-8.22, 4.75, 11.06], [-10.28, 5.94, 12.9], [-10.28, 3.56, 14.67], [-8.23, 4.75, 17.66], [-10.28, 5.94, 19.17], [-10.28, 3.56, 20.98], [-8.23, 4.75, 22.82], [-10.28, 5.94, 24.59], [-10.28, 3.56, 27.58], [-8.23, 4.75, 29.09], [-10.28, 5.93, 30.89], [-6.18, 3.55, 32.77], [-8.23, 4.74, 34.53], [-10.28, -1.19, 7.73], [-8.22, -0.0, 9.23], [-10.28, 8.31, 11.06], [-10.28, -1.19, 12.9], [-12.34, 7.12, 14.67], [-10.28, 8.31, 17.66], [-10.28, -1.19, 19.17], [-12.34, 7.12, 20.98], [-10.28, 8.31, 22.82], [-10.28, -1.19, 24.59], [-12.34, 7.12, 27.58], [-10.28, 8.31, 29.09], [-10.27, -1.19, 30.89], [-8.24, 7.11, 32.78], [-10.29, 8.31, 34.54], [-4.11, 2.37, 7.73], [-2.05, 3.56, 9.23], [-2.05, 1.19, 11.06], [-4.11, 2.37, 12.9], [-4.11, 0.0, 14.67], [-2.06, 1.19, 17.66], [-4.11, 2.37, 19.17], [-4.11, 0.0, 20.98], [-2.06, 1.19, 22.82], [-4.11, 2.37, 24.59], [-4.11, 0.0, 27.58], [-2.06, 1.19, 29.09], [-4.12, 2.37, 30.9], [-2.07, 10.68, 32.75], [-2.05, 1.18, 34.52], [-6.17, 5.94, 7.73], [-4.11, 7.12, 9.23], [-4.11, 4.75, 11.06], [-6.17, 5.94, 12.9], [-6.17, 3.56, 14.67], [-4.11, 4.75, 17.66], [-6.17, 5.94, 19.17], [-6.17, 3.56, 20.98], [-4.11, 4.75, 22.82], [-6.17, 5.94, 24.59], [-6.17, 3.56, 27.58], [-4.11, 4.75, 29.09], [-6.18, 5.94, 30.91], [-2.07, 3.56, 32.76], [-4.11, 4.73, 34.52], [-6.17, -1.19, 7.73], [-4.11, -0.0, 9.23], [-6.16, 8.31, 11.06], [-6.17, -1.19, 12.9], [-8.23, 7.12, 14.67], [-6.17, 8.31, 17.66], [-6.17, -1.19, 19.17], [-8.23, 7.12, 20.98], [-6.17, 8.31, 22.82], [-6.17, -1.19, 24.59], [-8.23, 7.12, 27.58], [-6.17, 8.31, 29.09], [-6.18, -1.18, 30.91], [-4.12, 7.12, 32.77], [-6.16, 8.29, 34.51], [-14.39, -1.19, 7.73], [-12.34, -0.0, 9.23], [-12.33, -2.37, 11.06], [-14.4, -1.19, 12.9], [-14.4, -3.56, 14.67], [-12.34, -2.37, 17.66], [-14.4, -1.19, 19.17], [-14.4, -3.56, 20.98], [-12.34, -2.37, 22.82], [-14.4, -1.19, 24.59], [-14.4, -3.56, 27.58], [-12.34, -2.37, 29.09], [-14.4, -1.19, 30.88], [-12.35, 7.13, 32.75], [-12.36, -2.36, 34.45], [-2.05, 5.94, 7.73], [-14.39, 3.56, 9.23], [-14.39, 1.19, 11.06], [-2.06, 5.94, 12.9], [-2.06, 3.56, 14.67], [-14.4, 1.19, 17.66], [-2.06, 5.94, 19.17], [-2.06, 3.56, 20.98], [-14.4, 1.19, 22.82], [-2.06, 5.94, 24.59], [-2.06, 3.56, 27.58], [-14.4, 1.19, 29.09], [-2.06, 5.92, 30.87], [-12.35, 0.01, 32.72], [-14.38, 1.21, 34.46], [-4.11, 9.5, 7.73], [-16.45, 7.12, 9.23], [-2.05, 8.31, 11.06], [-4.11, 9.5, 12.9], [-4.11, 7.12, 14.67], [-2.06, 8.31, 17.66], [-4.11, 9.5, 19.17], [-4.11, 7.12, 20.98], [-2.06, 8.31, 22.82], [-4.11, 9.5, 24.59], [-4.11, 7.12, 27.58], [-2.06, 8.31, 29.09], [-4.12, 9.48, 30.89], [-14.41, 3.56, 32.73], [-2.05, 8.31, 34.5], [-1.43, 0.0, 56.27], [-2.46, 8.67, 54.84], [-4.78, 9.32, 53.42], [-15.55, 6.7, 53.09], [-14.34, -1.76, 51.67], [-3.88, 7.01, 50.26], [-1.3, 0.18, 49.96], [-2.52, 8.62, 48.55], [-4.75, 9.34, 47.14], [-15.55, 6.67, 46.84], [-14.34, -1.77, 45.43], [-3.88, 7.01, 44.03], [-1.3, 0.18, 43.72], [-2.52, 8.63, 42.34], [-4.83, 9.3, 40.98], [-15.7, 6.46, 40.34], [-14.29, -1.73, 39.21], [-3.97, 6.89, 37.75], [-8.63, -1.78, 56.27], [-9.66, 6.89, 54.84], [-11.97, 7.54, 53.42], [-8.36, 8.48, 53.09], [-7.14, 0.03, 51.67], [-11.07, 5.22, 50.26], [-8.5, -1.6, 49.96], [-9.71, 6.84, 48.55], [-11.95, 7.56, 47.14], [-8.35, 8.45, 46.84], [-7.14, 0.01, 45.43], [-11.07, 5.22, 44.03], [-8.5, -1.6, 43.72], [-9.71, 6.85, 42.35], [-12.05, 7.48, 41.08], [-8.52, 8.32, 40.37], [-7.1, 0.08, 39.13], [-10.94, 5.29, 37.9], [-14.8, 4.16, 56.27], [-13.77, 2.14, 54.84], [-1.69, 6.35, 53.42], [-12.47, 3.73, 53.09], [-13.31, 5.96, 51.67], [-0.79, 4.04, 50.26], [-14.67, 4.33, 49.96], [-13.83, 2.09, 48.55], [-1.67, 6.37, 47.14], [-12.47, 3.7, 46.84], [-13.31, 5.95, 45.43], [-0.79, 4.04, 44.03], [-14.67, 4.33, 43.72], [-13.84, 2.11, 42.34], [-1.76, 6.31, 40.98], [-12.64, 3.52, 40.31], [-13.18, 6.04, 39.18], [-1.02, 3.76, 37.73], [-7.6, 5.94, 56.27], [-6.57, 3.92, 54.84], [-8.89, 4.57, 53.42], [-5.27, 5.51, 53.09], [-6.11, 7.74, 51.67], [-7.99, 2.26, 50.26], [-7.48, 6.12, 49.96], [-6.63, 3.87, 48.55], [-8.87, 4.59, 47.14], [-5.27, 5.48, 46.84], [-6.11, 7.73, 45.43], [-7.99, 2.26, 44.03], [-7.48, 6.12, 43.72], [-6.63, 3.88, 42.35], [-8.96, 4.51, 41.04], [-5.44, 5.37, 40.42], [-6.07, 7.81, 39.14], [-8.07, 2.16, 37.72], [-11.72, 1.19, 56.27], [-10.69, -0.83, 54.84], [-13.0, -0.18, 53.42], [-9.38, 0.76, 53.09], [-10.22, 2.99, 51.67], [-12.1, -2.49, 50.26], [-11.59, 1.37, 49.96], [-10.74, -0.88, 48.55], [-12.98, -0.16, 47.14], [-9.38, 0.73, 46.84], [-10.23, 2.98, 45.43], [-12.1, -2.49, 44.03], [-11.59, 1.37, 43.72], [-10.75, -0.86, 42.35], [-13.06, -0.19, 40.99], [-9.51, 0.61, 40.41], [-10.15, 3.06, 39.15], [-12.01, -2.43, 37.99], [-4.52, 2.97, 56.27], [-3.49, 0.95, 54.84], [-5.8, 1.6, 53.42], [-2.18, 2.54, 53.09], [-3.03, 4.78, 51.67], [-4.9, -0.71, 50.26], [-4.39, 3.15, 49.96], [-3.54, 0.9, 48.55], [-5.78, 1.62, 47.14], [-2.18, 2.51, 46.84], [-3.03, 4.76, 45.43], [-4.9, -0.71, 44.03], [-4.39, 3.15, 43.72], [-3.56, 0.91, 42.35], [-5.85, 1.59, 40.95], [-2.28, 2.43, 40.53], [-3.02, 4.8, 39.17], [-4.95, -0.75, 37.78]], "relaxed_positions_A": [[-12.34, 2.37, 7.73], [-10.28, 3.56, 9.23], [-10.28, 1.19, 11.06], [-12.34, 2.37, 12.9], [-12.34, 0.0, 14.67], [-10.28, 1.19, 17.66], [-12.34, 2.37, 19.17], [-12.34, 0.0, 20.98], [-10.28, 1.19, 22.82], [-12.34, 2.37, 24.59], [-12.34, 0.0, 27.58], [-10.28, 1.19, 29.09], [-12.33, 2.39, 30.92], [-8.22, -0.01, 32.78], [-10.3, 1.18, 34.54], [-14.39, 5.94, 7.73], [-12.34, 7.12, 9.23], [-12.33, 4.75, 11.06], [-14.4, 5.94, 12.9], [-14.4, 3.56, 14.67], [-12.34, 4.75, 17.66], [-14.4, 5.94, 19.17], [-14.4, 3.56, 20.98], [-12.34, 4.75, 22.82], [-14.4, 5.94, 24.59], [-14.4, 3.56, 27.58], [-12.34, 4.75, 29.09], [-14.39, 5.96, 30.91], [-10.28, 3.56, 32.76], [-12.37, 4.75, 34.51], [-8.22, 2.37, 7.73], [-6.17, 3.56, 9.23], [-6.16, 1.19, 11.06], [-8.23, 2.37, 12.9], [-8.23, 0.0, 14.67], [-6.17, 1.19, 17.66], [-8.23, 2.37, 19.17], [-8.23, 0.0, 20.98], [-6.17, 1.19, 22.82], [-8.23, 2.37, 24.59], [-8.23, 0.0, 27.58], [-6.17, 1.19, 29.09], [-8.23, 2.37, 30.94], [-4.12, -0.0, 32.77], [-6.16, 1.18, 34.54], [-10.28, 5.94, 7.73], [-8.22, 7.12, 9.23], [-8.22, 4.75, 11.06], [-10.28, 5.94, 12.9], [-10.28, 3.56, 14.67], [-8.23, 4.75, 17.66], [-10.28, 5.94, 19.17], [-10.28, 3.56, 20.98], [-8.23, 4.75, 22.82], [-10.28, 5.94, 24.59], [-10.28, 3.56, 27.58], [-8.23, 4.75, 29.09], [-10.28, 5.93, 30.93], [-6.17, 3.56, 32.77], [-8.23, 4.74, 34.55], [-10.28, -1.19, 7.73], [-8.22, -0.0, 9.23], [-10.28, 8.31, 11.06], [-10.28, -1.19, 12.9], [-12.34, 7.12, 14.67], [-10.28, 8.31, 17.66], [-10.28, -1.19, 19.17], [-12.34, 7.12, 20.98], [-10.28, 8.31, 22.82], [-10.28, -1.19, 24.59], [-12.34, 7.12, 27.58], [-10.28, 8.31, 29.09], [-10.27, -1.19, 30.92], [-8.22, 7.11, 32.78], [-10.29, 8.3, 34.55], [-4.11, 2.37, 7.73], [-2.05, 3.56, 9.23], [-2.05, 1.19, 11.06], [-4.11, 2.37, 12.9], [-4.11, 0.0, 14.67], [-2.06, 1.19, 17.66], [-4.11, 2.37, 19.17], [-4.11, 0.0, 20.98], [-2.06, 1.19, 22.82], [-4.11, 2.37, 24.59], [-4.11, 0.0, 27.58], [-2.06, 1.19, 29.09], [-4.12, 2.37, 30.93], [-2.06, 10.69, 32.75], [-2.05, 1.18, 34.54], [-6.17, 5.94, 7.73], [-4.11, 7.12, 9.23], [-4.11, 4.75, 11.06], [-6.17, 5.94, 12.9], [-6.17, 3.56, 14.67], [-4.11, 4.75, 17.66], [-6.17, 5.94, 19.17], [-6.17, 3.56, 20.98], [-4.11, 4.75, 22.82], [-6.17, 5.94, 24.59], [-6.17, 3.56, 27.58], [-4.11, 4.75, 29.09], [-6.17, 5.94, 30.94], [-2.05, 3.56, 32.76], [-4.11, 4.74, 34.54], [-6.17, -1.19, 7.73], [-4.11, -0.0, 9.23], [-6.16, 8.31, 11.06], [-6.17, -1.19, 12.9], [-8.23, 7.12, 14.67], [-6.17, 8.31, 17.66], [-6.17, -1.19, 19.17], [-8.23, 7.12, 20.98], [-6.17, 8.31, 22.82], [-6.17, -1.19, 24.59], [-8.23, 7.12, 27.58], [-6.17, 8.31, 29.09], [-6.17, -1.18, 30.94], [-4.12, 7.12, 32.76], [-6.16, 8.29, 34.53], [-14.39, -1.19, 7.73], [-12.34, -0.0, 9.23], [-12.33, -2.37, 11.06], [-14.4, -1.19, 12.9], [-14.4, -3.56, 14.67], [-12.34, -2.37, 17.66], [-14.4, -1.19, 19.17], [-14.4, -3.56, 20.98], [-12.34, -2.37, 22.82], [-14.4, -1.19, 24.59], [-14.4, -3.56, 27.58], [-12.34, -2.37, 29.09], [-14.4, -1.19, 30.92], [-12.35, 7.13, 32.73], [-12.35, -2.36, 34.48], [-2.05, 5.94, 7.73], [-14.39, 3.56, 9.23], [-14.39, 1.19, 11.06], [-2.06, 5.94, 12.9], [-2.06, 3.56, 14.67], [-14.4, 1.19, 17.66], [-2.06, 5.94, 19.17], [-2.06, 3.56, 20.98], [-14.4, 1.19, 22.82], [-2.06, 5.94, 24.59], [-2.06, 3.56, 27.58], [-14.4, 1.19, 29.09], [-2.06, 5.92, 30.91], [-12.34, 0.01, 32.72], [-14.37, 1.21, 34.48], [-4.11, 9.5, 7.73], [-16.45, 7.12, 9.23], [-2.05, 8.31, 11.06], [-4.11, 9.5, 12.9], [-4.11, 7.12, 14.67], [-2.06, 8.31, 17.66], [-4.11, 9.5, 19.17], [-4.11, 7.12, 20.98], [-2.06, 8.31, 22.82], [-4.11, 9.5, 24.59], [-4.11, 7.12, 27.58], [-2.06, 8.31, 29.09], [-4.12, 9.48, 30.92], [-14.4, 3.57, 32.73], [-2.04, 8.31, 34.53], [-1.44, 0.0, 56.25], [-2.46, 8.67, 54.82], [-4.78, 9.32, 53.4], [-15.56, 6.7, 53.07], [-14.34, -1.75, 51.65], [-3.88, 7.01, 50.24], [-1.31, 0.18, 49.93], [-2.52, 8.62, 48.53], [-4.76, 9.34, 47.12], [-15.56, 6.67, 46.82], [-14.34, -1.77, 45.41], [-3.88, 7.01, 44.01], [-1.31, 0.18, 43.7], [-2.53, 8.62, 42.3], [-4.87, 9.26, 41.0], [-15.72, 6.45, 40.3], [-14.3, -1.73, 39.18], [-3.9, 6.97, 37.8], [-8.64, -1.78, 56.25], [-9.66, 6.89, 54.82], [-11.98, 7.54, 53.4], [-8.36, 8.48, 53.07], [-7.14, 0.03, 51.65], [-11.08, 5.23, 50.24], [-8.51, -1.6, 49.93], [-9.72, 6.84, 48.53], [-11.96, 7.56, 47.12], [-8.36, 8.45, 46.82], [-7.15, 0.01, 45.41], [-11.08, 5.23, 44.01], [-8.51, -1.6, 43.7], [-9.71, 6.85, 42.31], [-12.08, 7.44, 41.09], [-8.53, 8.3, 40.33], [-7.1, 0.09, 39.11], [-10.93, 5.33, 37.92], [-14.81, 4.16, 56.25], [-13.77, 2.14, 54.82], [-1.69, 6.35, 53.4], [-12.47, 3.73, 53.07], [-13.31, 5.96, 51.65], [-0.79, 4.04, 50.24], [-14.68, 4.34, 49.93], [-13.83, 2.09, 48.53], [-1.67, 6.37, 47.12], [-12.47, 3.7, 46.82], [-13.32, 5.95, 45.41], [-0.79, 4.04, 44.01], [-14.68, 4.34, 43.7], [-13.84, 2.1, 42.3], [-1.78, 6.28, 41.0], [-12.65, 3.51, 40.28], [-13.2, 6.04, 39.13], [-0.94, 3.85, 37.78], [-7.61, 5.94, 56.25], [-6.58, 3.92, 54.82], [-8.89, 4.57, 53.4], [-5.27, 5.51, 53.07], [-6.11, 7.75, 51.65], [-7.99, 2.26, 50.24], [-7.48, 6.12, 49.93], [-6.63, 3.87, 48.53], [-8.87, 4.59, 47.12], [-5.27, 5.48, 46.82], [-6.12, 7.73, 45.41], [-7.99, 2.26, 44.01], [-7.48, 6.12, 43.7], [-6.63, 3.88, 42.31], [-8.99, 4.48, 41.05], [-5.46, 5.36, 40.37], [-6.07, 7.82, 39.09], [-8.01, 2.22, 37.77], [-11.72, 1.19, 56.25], [-10.69, -0.83, 54.82], [-13.01, -0.18, 53.4], [-9.39, 0.76, 53.07], [-10.23, 3.0, 51.65], [-12.11, -2.49, 50.24], [-11.59, 1.37, 49.93], [-10.75, -0.88, 48.53], [-12.98, -0.16, 47.12], [-9.38, 0.73, 46.82], [-10.23, 2.98, 45.41], [-12.11, -2.49, 44.01], [-11.59, 1.37, 43.7], [-10.75, -0.87, 42.3], [-13.09, -0.23, 41.02], [-9.54, 0.59, 40.37], [-10.15, 3.06, 39.11], [-11.97, -2.37, 38.03], [-4.52, 2.97, 56.25], [-3.49, 0.96, 54.82], [-5.81, 1.61, 53.4], [-2.19, 2.54, 53.07], [-3.03, 4.78, 51.65], [-4.91, -0.71, 50.24], [-4.39, 3.15, 49.93], [-3.55, 0.9, 48.53], [-5.79, 1.62, 47.12], [-2.19, 2.52, 46.82], [-3.03, 4.76, 45.41], [-4.91, -0.71, 44.01], [-4.39, 3.15, 43.7], [-3.56, 0.9, 42.31], [-5.88, 1.56, 40.99], [-2.31, 2.41, 40.48], [-3.02, 4.81, 39.13], [-4.89, -0.68, 37.82]], "largest_force_eV_per_A": 0.021}, "notes_on_the_results": {"warnings": ["The slab of Sb₂TeSe₂ carries a field, by which its levels are put 0.77 eV lower at the interface than in its middle. The values are less sure for that.", "In the slab of Sb₂TeSe₂, the elements' potentials have shifted from the bulk's by amounts that differ by 0.33 eV, and their mean places its edges.", "Spin–orbit coupling may close or invert Sb₂TeSe₂'s gap, so its edges may be out by a few tenths of an eV.", "CaCl₂'s bare levels, and so the dipole, are those of its partly filled plane, and may be far from a real surface's. So may the line-up, where the crystals hardly bond.", "The comparison with measurements had no search of the whole zone, and took every spin–orbit shift from r²SCAN, so it doesn't test how the edges of Sb₂TeSe₂ are found here."], "why_null": "Values of bare_ionisation_energy_eV and bare_electron_affinity_eV that aren't known to be sound are left out."}, "run_times": ["structure search with the learned potential PET-MAD and D3 (273 atoms): 436 s on 16 vCPUs (AMD EPYC).", "r²SCAN+rVV10 potentials and edges of a bulk crystal in our DFT code, 2 runs (5 to 6 atoms): 4 to 6 s each on 16 vCPUs (AMD EPYC).", "HSE06 band edges of a bulk crystal in our DFT code, 2 runs (5 to 6 atoms): 8 to 21 s each on 16 vCPUs (AMD EPYC, Intel Xeon).", "r²SCAN+rVV10 relaxation of a slab in our DFT code (273 atoms): 1,124 s on 60 vCPUs (Intel Xeon).", "r²SCAN+rVV10 single point of a slab in our DFT code (273 atoms): 366 s on 60 vCPUs (Intel Xeon).", "r²SCAN+rVV10 relaxation of a slab in our DFT code, 2 runs (108 to 165 atoms): 112 to 541 s each on 16 vCPUs (Intel Xeon).", "r²SCAN+rVV10 single point of a slab in our DFT code, 2 runs (108 to 165 atoms): 79 to 334 s each on 16 vCPUs (Intel Xeon).", "r²SCAN+rVV10 relaxation of a slab in our DFT code, with no result as it stopped with an error, 2 runs: 335 to 415 s each on 16 vCPUs (Intel Xeon).", "r²SCAN+rVV10 single point of a slab in our DFT code, with no result as it stopped with an error, 2 runs: 436 to 506 s each on 16 vCPUs (Intel Xeon).", "HSE06 band edges of Sb₂TeSe₂, at listed points and over the zone, in our DFT code (5 atoms): 22 s on 16 vCPUs (Intel Xeon).", "HSE06 band edges of Sb₂TeSe₂ over the zone, without and with spin–orbit coupling, each started from r²SCAN, in our DFT code (5 atoms): 251 s on 16 vCPUs (Intel Xeon).", "HSE06 band edges of CaCl₂, at listed points and over the zone, in our DFT code (6 atoms): 10 s on 16 vCPUs (Intel Xeon)."]}